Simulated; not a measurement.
{"material": "R-3c TeO₃(10-11) on P2/c ZnWO₄(010)", "family": "junctions of semiconductors and insulators", "design": {"substrate": "ZnWO4", "film": "TeO3", "fit": 1}, "method": "One abrupt interface between two stoichiometric slabs in vacuum, at 0 K, with the film strained to the substrate. Indices are on the axes of each space group's standard setting. Each crystal was relaxed beforehand in r²SCAN+rVV10 in VASP. The learned potential PET-MAD ranked its faces and endings, and with D3 chose the arrangement, and but for magnetic metals and some other magnets set the film's thinning and inner displacements and each slab's far face, which DFT holds as they are. r²SCAN+rVV10 in our DFT code (PAW, 480 eV, dipole correction) relaxed up to 6 Å on each side of the interface, and the same atoms of each slab alone, for up to three pairs of endings. The values are those of the pair with the highest work of separation less the cost of its two cuts, which is the potential's less what the bare slabs gain in DFT. Band edges are those of the unstrained bulk crystals in HSE06, plus any spin–orbit shift from r²SCAN in VASP, lined up by the atoms' potentials in each slab's middle, and followed to the interface along any field there.", "check_against_measurements": {"summary": "The valence offsets were compared with published measurements on 103 pairs, whatever face was measured, and the conduction offsets on 40, many of them derived from measured gaps. They were 0.91 and 0.93 eV off (root mean square). Half of the valence offsets were within 0.38 eV, but 19 missed by over 1 eV, and the worst by 3.9 eV. Sorted afterwards, those with a face that is said to be made neutral by a partly filled plane, or with a warning of a field, did no better than predicting no change, and those with a gap of over 6 eV were about 1.2 eV off. The work and the dipole are unchecked. About a fifth of the library was added after this comparison: most of its magnets, ordered alloys and semimetals, every crystal of over 24 atoms, and those with Pr, Nd or a noble gas.", "properties": {"valence offset": {"bar": "missed, with a mean error in a change of 0.92 eV, against a bar of 0.35 and 1.76 for predicting no change", "least_change_taken_as_resolved": "0.95 eV"}, "conduction offset": {"bar": "missed, with a mean error in a change of 0.70 eV, against a bar of 0.35 and 1.42 for predicting no change", "least_change_taken_as_resolved": "0.95 eV"}}}, "known_limit": "Our DFT code often warns that a k-mesh, which is shifted off Γ, lacks the crystal's symmetry. For 107 bulk crystals with that warning, the HSE06 gaps were within 0.1 eV of VASP's. Its effect on the slabs is untested.", "warnings": ["Nothing tests how far the two crystals would react in time, or whether this interface could be grown. Other faces, endings or oxygen contents can give very different values."], "caution": "Some of these results are doubtful; see the notes after them.", "substrate": {"formula": "ZnWO4", "space_group": "P2/c", "lattice_lengths_A": [4.661, 5.689, 4.908], "face": "(010)", "cells_in_the_ending": 1, "outer_planes_before_relaxing": "O₂, Zn at 0.3 Å, W at 1.1 Å, O₂ at 1.6 Å", "on_the_relaxed_bare_face": "each element's outermost atom lies at a depth of 0.0 Å for O, 0.5 Å for Zn and 1.1 Å for W", "hse06_gap_eV": 4.35, "r2scan_rvv10_gap_without_spin_orbit_coupling_eV": 3.26, "spin_orbit_coupling_included": true, "bare_ionisation_energy_eV": 8.18, "bare_electron_affinity_eV": 3.83}, "film": {"formula": "TeO3", "space_group": "R-3c", "lattice_lengths_A": [4.883, 4.883, 13.041], "face": "(10-11)", "cells_in_the_ending": 2, "outer_planes_before_relaxing": "O, O₂ at 0.6 Å, Te₂ at 1.0 Å, O₂ at 1.4 Å", "on_the_relaxed_bare_face": "each element's outermost atom lies at a depth of 0.0 Å for O and 1.4 Å for Te", "note": "The lattice lengths are the unstrained crystal's, and the bare levels the strained film's.", "hse06_gap_eV": 3.15, "r2scan_rvv10_gap_without_spin_orbit_coupling_eV": 2.13, "spin_orbit_coupling_included": true, "bare_ionisation_energy_eV": 10.98, "bare_electron_affinity_eV": 7.84}, "fit": "2 cells of TeO₃(10-11) on 2 of ZnWO₄(010), with [1-210] along [001], in 45.8 Å² and 168 atoms; the film is strained by +2.1% and +0.4% in the plane and −1.7% along its normal", "values": {"valence_offset_eV": -0.93, "conduction_offset_eV": -2.13, "work_of_separation_J_per_m2": 1.03, "shortest_distance_across_A": 1.93, "interface_dipole_eV": 1.87, "alignment": "staggered (type II), with the lower conduction edge in TeO₃ and the higher valence edge in ZnWO₄"}, "standard_errors": {"valence_offset_eV": 0.06, "conduction_offset_eV": 0.06, "interface_dipole_eV": 0.06}, "definitions": {"valence_offset_eV": "The film's valence edge less the substrate's.", "conduction_offset_eV": "The film's conduction edge less the substrate's.", "work_of_separation_J_per_m2": "The energy to part the interface into two relaxed slabs, with the film still strained.", "shortest_distance_across_A": "The shortest distance between an atom of the substrate and one of the film.", "interface_dipole_eV": "How far joining raises the film's levels against the substrate's, from where a common vacuum level puts them.", "standard_errors": "Rough allowances for tied endings, a field in a slab, charge in r²SCAN's bands or a semimetal's gap on the k-mesh. They aren't statistical, and leave out the method's own error."}, "search": ["the learned potential PET-MAD, with D3's dispersion, relaxed 32 placings, and has a work of separation of 1.06 J/m² for this one", "ZnWO₄ ends, before relaxing and in one cell of its face, in O₂, Zn at 0.3 Å, W at 1.1 Å, O₂ at 1.6 Å", "TeO₃(10-11) is made neutral by a partly filled outer plane, and ends, before relaxing and in 2 cells of its face, in O, O₂ at 0.6 Å, Te₂ at 1.0 Å, O₂ at 1.4 Å"], "other_endings": [], "bonding": "shortest distance across 1.93 Å (O–Zn, the film's atom first); contacts within 1.17 times their covalent radii and 0.7 Å of both atoms' shortest: O–Zn 6.6 per nm² at 1.93–2.11 Å, Te–O 2.2 per nm² at 2.00 Å", "structure": {"cell_A": [[0.041, 4.908, 0.0], [-9.322, 0.0, 0.0], [0.0, 0.0, 56.0]], "symbols": "O O Zn W O O O O W Zn O O O O Zn W O O O O W Zn O O O O Zn W O O O O W Zn O O O O Zn W O O O O W Zn O O O O Zn W O O O O W Zn O O O O Zn W O O O O W Zn O O O O Zn W O O O O W Zn O O O O Zn W O O O O W Zn O O O O O Te Te O O O O O O Te Te O O O O O O Te Te O O O O O O Te Te O O O O O O Te Te O O O O O O Te Te O O O O O O Te Te O O O O O O Te Te O O O O O O Te Te O O O", "substrate_atoms": 96, "positions_from_the_learned_potential_A": [[-3.43, 4.59, 7.59], [-1.18, 2.78, 7.59], [-4.66, 1.24, 8.12], [-2.31, 3.69, 8.63], [-3.35, 2.19, 9.16], [-1.3, 0.28, 9.16], [-1.3, 2.75, 10.34], [-3.31, 4.62, 10.34], [-2.32, 1.23, 10.81], [0.03, 3.68, 11.55], [-1.13, 0.47, 11.91], [-3.51, 1.98, 11.9], [-3.49, 4.43, 13.28], [-1.11, 2.93, 13.28], [-4.65, 1.23, 13.6], [-2.3, 3.68, 14.39], [-3.33, 2.14, 14.83], [-1.31, 0.32, 14.83], [-1.29, 2.77, 16.03], [-3.31, 4.59, 16.03], [-2.32, 1.23, 16.47], [0.03, 3.68, 17.26], [-1.13, 0.48, 17.58], [-3.51, 1.98, 17.58], [-3.49, 4.43, 18.97], [-1.11, 2.93, 18.97], [-4.65, 1.23, 19.29], [-2.3, 3.68, 20.08], [-3.33, 2.14, 20.52], [-1.31, 0.32, 20.52], [-1.29, 2.77, 21.72], [-3.31, 4.59, 21.72], [-2.32, 1.23, 22.16], [0.03, 3.68, 22.95], [-1.13, 0.48, 23.27], [-3.51, 1.98, 23.27], [-3.48, 4.44, 24.69], [-1.16, 2.9, 24.74], [-4.65, 1.27, 25.0], [-2.35, 3.66, 25.83], [-3.37, 2.14, 26.32], [-1.33, 0.3, 26.27], [-1.31, 2.73, 27.49], [-3.34, 4.59, 27.48], [-2.28, 1.16, 27.92], [-9.19, 3.68, 28.47], [-1.19, 0.33, 29.0], [-3.27, 1.88, 29.35], [-8.09, 4.59, 7.59], [-5.84, 2.78, 7.59], [0.0, 1.24, 8.12], [-6.97, 3.69, 8.63], [-8.01, 2.19, 9.16], [-5.96, 0.28, 9.16], [-5.96, 2.75, 10.34], [-7.97, 4.62, 10.34], [-6.98, 1.23, 10.81], [-4.63, 3.68, 11.55], [-5.79, 0.47, 11.91], [-8.18, 1.98, 11.9], [-8.15, 4.43, 13.28], [-5.77, 2.93, 13.28], [0.01, 1.23, 13.6], [-6.96, 3.68, 14.39], [-7.99, 2.14, 14.83], [-5.97, 0.32, 14.83], [-5.95, 2.77, 16.03], [-7.97, 4.59, 16.03], [-6.98, 1.23, 16.47], [-4.63, 3.68, 17.26], [-5.79, 0.48, 17.58], [-8.17, 1.98, 17.58], [-8.15, 4.43, 18.97], [-5.77, 2.93, 18.97], [0.01, 1.23, 19.29], [-6.96, 3.68, 20.08], [-7.99, 2.14, 20.52], [-5.97, 0.32, 20.52], [-5.95, 2.77, 21.72], [-7.97, 4.59, 21.72], [-6.98, 1.23, 22.16], [-4.63, 3.68, 22.95], [-5.79, 0.48, 23.27], [-8.17, 1.98, 23.27], [-8.18, 4.41, 24.57], [-5.73, 2.96, 24.6], [-9.29, 1.19, 25.03], [-6.94, 3.72, 25.71], [-8.0, 2.19, 26.15], [-5.97, 0.35, 26.1], [-5.98, 2.82, 27.35], [-8.0, 4.68, 27.21], [-6.99, 1.27, 27.83], [-4.7, 3.72, 28.89], [-5.75, 0.49, 28.78], [-8.2, 1.98, 28.91], [-0.42, 1.34, 48.41], [-7.09, 2.04, 48.32], [-1.58, 0.86, 48.1], [-8.02, 1.04, 47.14], [-3.26, 3.36, 47.09], [-8.91, 4.24, 46.76], [-4.3, 1.8, 46.81], [-6.45, 0.25, 46.26], [-1.71, 2.75, 46.22], [-8.59, 1.87, 45.52], [-3.93, 4.3, 45.59], [-5.04, 0.98, 45.15], [-0.27, 3.48, 45.1], [-6.02, 2.59, 44.79], [-1.36, 0.15, 44.79], [-8.1, 4.2, 44.15], [-3.49, 1.67, 44.22], [-5.65, 0.1, 43.57], [-0.98, 2.58, 43.58], [-6.64, 3.43, 43.13], [-2.01, 0.98, 43.14], [-7.69, 1.85, 42.78], [-3.0, 4.31, 42.77], [-5.13, 2.74, 42.18], [-0.49, 0.29, 42.18], [-7.27, 4.31, 41.55], [-2.63, 1.85, 41.55], [-3.66, 3.44, 41.16], [-8.35, 0.99, 41.16], [-4.74, 0.12, 40.77], [-0.06, 2.58, 40.77], [-6.88, 1.7, 40.14], [-2.2, 4.15, 40.14], [-4.36, 2.58, 39.61], [-9.04, 0.12, 39.61], [-5.35, 0.99, 39.18], [-0.67, 3.44, 39.18], [-6.31, 4.32, 38.76], [-1.67, 1.87, 38.76], [-3.82, 0.29, 38.22], [-8.46, 2.74, 38.22], [-5.96, 1.85, 37.6], [-1.28, 4.31, 37.6], [-2.35, 0.99, 37.2], [-7.0, 3.44, 37.2], [-3.39, 2.58, 36.81], [-8.07, 0.12, 36.81], [-5.53, 4.15, 36.18], [-0.89, 1.7, 36.18], [-3.01, 0.13, 35.6], [-7.68, 2.56, 35.61], [-4.0, 3.47, 35.22], [-8.72, 0.97, 35.22], [-5.05, 1.89, 34.83], [-0.37, 4.29, 34.76], [-2.55, 2.72, 34.16], [-7.23, 0.27, 34.19], [-4.65, 4.36, 33.61], [-0.03, 1.79, 33.59], [-1.02, 3.38, 33.17], [-5.73, 1.05, 33.27], [-2.03, 0.07, 32.66], [-6.78, 2.62, 32.83], [-4.23, 1.79, 32.24], [-8.91, 3.98, 32.08], [-1.64, 2.42, 31.46], [-6.34, 0.28, 31.64], [-2.9, 0.99, 31.19], [-7.18, 3.57, 31.17], [-3.53, 4.37, 30.48], [-8.06, 4.45, 29.84], [-5.81, 2.78, 30.24]], "relaxed_positions_A": [[-3.43, 4.59, 7.59], [-1.18, 2.78, 7.59], [-4.66, 1.24, 8.12], [-2.31, 3.69, 8.63], [-3.35, 2.19, 9.16], [-1.3, 0.28, 9.16], [-1.3, 2.75, 10.34], [-3.31, 4.62, 10.34], [-2.32, 1.23, 10.81], [0.03, 3.68, 11.55], [-1.13, 0.47, 11.91], [-3.51, 1.98, 11.9], [-3.49, 4.43, 13.28], [-1.11, 2.93, 13.28], [-4.65, 1.23, 13.6], [-2.3, 3.68, 14.39], [-3.33, 2.14, 14.83], [-1.31, 0.32, 14.83], [-1.29, 2.77, 16.03], [-3.31, 4.59, 16.03], [-2.32, 1.23, 16.47], [0.03, 3.68, 17.26], [-1.13, 0.48, 17.58], [-3.51, 1.98, 17.58], [-3.49, 4.43, 18.97], [-1.11, 2.93, 18.97], [-4.65, 1.23, 19.29], [-2.3, 3.68, 20.08], [-3.33, 2.14, 20.52], [-1.31, 0.32, 20.52], [-1.29, 2.77, 21.72], [-3.31, 4.59, 21.72], [-2.32, 1.23, 22.16], [0.03, 3.68, 22.95], [-1.13, 0.48, 23.27], [-3.51, 1.98, 23.27], [-3.46, 4.44, 24.72], [-1.17, 2.88, 24.78], [-4.66, 1.26, 24.97], [-2.37, 3.64, 25.86], [-3.37, 2.13, 26.35], [-1.31, 0.29, 26.31], [-1.29, 2.72, 27.53], [-3.32, 4.56, 27.51], [-2.21, 1.11, 27.9], [-9.15, 3.64, 28.47], [-1.18, 0.31, 29.06], [-3.24, 1.87, 29.38], [-8.09, 4.59, 7.59], [-5.84, 2.78, 7.59], [0.0, 1.24, 8.12], [-6.97, 3.69, 8.63], [-8.01, 2.19, 9.16], [-5.96, 0.28, 9.16], [-5.96, 2.75, 10.34], [-7.97, 4.62, 10.34], [-6.98, 1.23, 10.81], [-4.63, 3.68, 11.55], [-5.79, 0.47, 11.91], [-8.18, 1.98, 11.9], [-8.15, 4.43, 13.28], [-5.77, 2.93, 13.28], [0.01, 1.23, 13.6], [-6.96, 3.68, 14.39], [-7.99, 2.14, 14.83], [-5.97, 0.32, 14.83], [-5.95, 2.77, 16.03], [-7.97, 4.59, 16.03], [-6.98, 1.23, 16.47], [-4.63, 3.68, 17.26], [-5.79, 0.48, 17.58], [-8.17, 1.98, 17.58], [-8.15, 4.43, 18.97], [-5.77, 2.93, 18.97], [0.01, 1.23, 19.29], [-6.96, 3.68, 20.08], [-7.99, 2.14, 20.52], [-5.97, 0.32, 20.52], [-5.95, 2.77, 21.72], [-7.97, 4.59, 21.72], [-6.98, 1.23, 22.16], [-4.63, 3.68, 22.95], [-5.79, 0.48, 23.27], [-8.17, 1.98, 23.27], [-8.17, 4.41, 24.58], [-5.73, 2.95, 24.62], [-9.27, 1.2, 24.99], [-6.94, 3.71, 25.72], [-7.99, 2.19, 26.16], [-5.97, 0.35, 26.12], [-5.95, 2.82, 27.37], [-7.98, 4.66, 27.24], [-6.95, 1.26, 27.82], [-4.69, 3.69, 28.86], [-5.75, 0.48, 28.82], [-8.17, 1.95, 28.92], [-0.43, 1.34, 48.37], [-7.1, 2.03, 48.28], [-1.59, 0.85, 48.06], [-8.03, 1.03, 47.1], [-3.28, 3.36, 47.05], [-8.93, 4.23, 46.72], [-4.32, 1.79, 46.77], [-6.46, 0.24, 46.22], [-1.72, 2.74, 46.18], [-8.61, 1.86, 45.48], [-3.94, 4.3, 45.55], [-5.05, 0.97, 45.11], [-0.28, 3.47, 45.06], [-6.03, 2.58, 44.75], [-1.38, 0.14, 44.75], [-8.12, 4.19, 44.11], [-3.5, 1.66, 44.18], [-5.67, 0.1, 43.53], [-0.99, 2.57, 43.54], [-6.65, 3.42, 43.09], [-2.02, 0.97, 43.1], [-7.71, 1.84, 42.74], [-3.01, 4.3, 42.73], [-5.15, 2.73, 42.14], [-0.51, 0.28, 42.14], [-7.28, 4.3, 41.51], [-2.64, 1.85, 41.51], [-3.68, 3.43, 41.12], [-8.36, 0.98, 41.12], [-4.75, 0.11, 40.73], [-0.07, 2.57, 40.73], [-6.89, 1.69, 40.1], [-2.21, 4.15, 40.1], [-4.37, 2.57, 39.57], [-9.05, 0.11, 39.57], [-5.36, 0.98, 39.14], [-0.68, 3.43, 39.14], [-6.33, 4.31, 38.72], [-1.69, 1.86, 38.72], [-3.84, 0.28, 38.18], [-8.48, 2.73, 38.18], [-5.97, 1.85, 37.56], [-1.29, 4.3, 37.56], [-2.37, 0.98, 37.17], [-7.01, 3.43, 37.17], [-3.4, 2.57, 36.77], [-8.08, 0.11, 36.77], [-5.54, 4.15, 36.14], [-0.9, 1.69, 36.14], [-3.03, 0.12, 35.59], [-7.7, 2.55, 35.61], [-4.02, 3.47, 35.18], [-8.73, 0.96, 35.17], [-5.04, 1.9, 34.79], [-0.38, 4.3, 34.72], [-2.55, 2.76, 34.15], [-7.22, 0.31, 34.19], [-4.66, 4.37, 33.61], [-0.06, 1.81, 33.59], [-1.03, 3.39, 33.13], [-5.73, 1.06, 33.23], [-2.01, 0.07, 32.61], [-6.78, 2.61, 32.82], [-4.22, 1.76, 32.23], [-8.89, 3.96, 32.11], [-1.65, 2.41, 31.48], [-6.36, 0.25, 31.65], [-2.9, 0.99, 31.14], [-7.18, 3.56, 31.16], [-3.55, 4.36, 30.51], [-8.06, 4.43, 29.85], [-5.8, 2.78, 30.27]], "largest_force_eV_per_A": 0.062}, "notes_on_the_results": {"warnings": ["The slab of TeO₃ carries a field, by which its levels are put 0.38 eV higher at the interface than in its middle. The values are less sure for that.", "Alone, the slab of TeO₃ has states deep in its gap, as a face that isn't fully reconstructed does. Its bare levels, the dipole and the work may therefore be far from a real surface's, and so may the line-up where the crystals hardly bond.", "The joined cell has next to no gap in r²SCAN, so the offsets depend on how the states there are filled.", "The joined cell has rearranged, moving an atom of O in TeO₃ by 2.8 Å, and another search could end elsewhere.", "Alone, the slab of TeO₃ has rearranged, moving an atom of O by 1.8 Å. Its bare levels are that slab's, and the work is measured against it."]}, "run_times": ["structure search with the learned potential PET-MAD and D3 (168 atoms): 578 s on 16 vCPUs (AMD EPYC).", "r²SCAN+rVV10 potentials and edges of a bulk crystal in our DFT code, 2 runs (8 to 12 atoms): 7 to 11 s each on 16 vCPUs (Intel Xeon).", "HSE06 band edges of a bulk crystal in our DFT code, 2 runs (8 to 12 atoms): 9 to 11 s each on 16 vCPUs (AMD EPYC).", "r²SCAN+rVV10 relaxation of a slab in our DFT code, 3 runs (72 to 168 atoms): 82 to 822 s each on 16 vCPUs (Intel Xeon).", "r²SCAN+rVV10 single point of a slab in our DFT code, 3 runs (72 to 168 atoms): 53 to 124 s each on 16 vCPUs (Intel Xeon)."]}